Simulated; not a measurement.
{"property": "local vibrational modes of a defect", "host": "β-Ga₂O₃", "formula": "Ga2O3", "defect": "Ti on a site of Ga paired with an interstitial O", "symbol": "Ti_Ga–O_i", "charge": "+1", "space_group_of_the_host": "C2/m", "series": ["Local modes of an interstitial O paired with another defect, in β-Ga₂O₃", "Local modes of Ti_Ga–O_i in β-Ga₂O₃, by charge", "Local modes of Ti_Ga–O_i(+1) across hosts"], "method": "Every value is calculated by DFT, and not measured, in the plane-wave PAW program VASP 6.6.1, and is in the meta-GGA r²SCAN unless it's under another method's name. The cell has 80 sites, on the lattice of r²SCAN in our DFT code, with one mean-value k-point, a cutoff of 500 eV and the PAW files Ga_d_GW, O_GW_new and Ti_sv_GW. Its charge has a uniform background, and its forces no correction for that. Each run began with a rough one in PBEsol, from neutral atoms, whose mismatch in charge can set off a BRMIX warning there. The form and spin that it starts from were the lowest at this charge in HSE06, in a search of many sites, shapes and spins in our DFT code, on an earlier build, in which this charge is stable for some Fermi levels. That leaves out states whose carrier spreads into the host's bands. Such a search misses a lower form in about 4% of cases. r²SCAN relaxed that start, and moved the light atom (O#1) by ±0.02 Å along three axes. The other force constants began as the perfect supercell's in r²SCAN, with guessed springs for new bonds. Those that a local mode needs were then calculated, by further moves along it, until at least 95% of it lay along calculated moves. That analysis is by our own code. To compare methods, the screened hybrid HSE06 and the GGAs PBEsol and RPBE were each set to relax the defect in that cell, and to move it there along the highest of those modes, up to three (only the highest of a degenerate set), allowing for a small change in their shape. As a check, r²SCAN did the same in a larger cell, of 170 sites. All keep that one lattice. Each method's own would change its values. There is no dispersion term, spin–orbit coupling, temperature or zero-point expansion of the lattice.", "lab_check": "For modes of heavier atoms, r²SCAN passed a check against 45 measured lines in semiconductors, with none in an oxide. It found no mode for one. Its harmonic values of the rest were 2.0% off on average and 9% at worst, and its changes between defects in one host were 8% off, with the right sign in 269 of the 270 that were over 3%. HSE06 was about 2% off, and PBEsol and RPBE 3 to 4% too low. Over both H and heavier atoms, 45 isotope shifts were 4.6% off. Most of the measured lines were read in abstracts, reviews and tables, and no mode in a gap of the host's bands was among them.", "known_error": "In 95 defects in oxides, nitrides and other crystals with wide gaps, a cell of about twice this size changed local modes by 0.5% on average and 2.6% at most, but for one that relaxed otherwise. A 2×2×2 k-mesh changed those of about 120 defects by 0.2% on average and 3% at most. Harder PAW files at 950 eV changed 115 defects' modes by 0.5% on average and 7% at most. Moving every atom changed three defects' by at most 0.2%. A mode near a band's edge can count as local in one cell and not in another, and one can be missed if it's weakly localised, above all in a gap, or if it lies mostly on a displaced neighbour. Under 1,000 cm⁻¹ HSE06's values, which come from its forces, are now and then rough. ", "definitions": "A local mode here lies outside the perfect crystal's phonon bands (over 1% above their top, or in a gap and 2.5% clear of them), and has at least 30% of its kinetic energy on the light atoms and their neighbours. The defect's other atoms may have modes of their own, which are given apart, and only where they were calculated and lie over 2% above the bands. The point group is that of the atoms within about 3 Å of the defect, to 0.05 Å. Modes that it makes degenerate are given as one, at their mean, since the cell's shape and its k-points can split them, and can lower the point group too. Wavenumbers are harmonic unless they're called anharmonic, and are for each element's commonest isotope. Whether a mode shows in infrared absorption or Raman scattering isn't calculated. A light atom's force constants and own wavenumbers are with every other atom held, along its three principal axes, and aren't lines of a spectrum. Its quartiles are those of the wavenumbers among which its kinetic energy along that axis is shared once all atoms move. Inside the host's bands these are rough, since they rest mostly on the perfect crystal's force constants, and are no sharp lines. A small v is a vacancy.", "structure_in_r²SCAN": {"shape": "One Ti lies on a 6-fold site of Ga, with 7 O at 1.90 to 2.14 Å. One O lies 0.97 Å from a 3-fold site of O, with 1 O at 1.49 Å, 1 Ti at 1.98 Å and 1 Ga at 2.10 Å. Those two atoms are 1.98 Å apart.", "point_group": "C1", "atoms_Å": {"O#1": "0.000 0.000 0.000", "O#2": "1.186 -0.808 -0.405", "Ti#3": "0.982 0.931 -1.451", "Ga#4": "1.198 -0.599 1.621"}, "largest_force_left_eV/Å": 0.007}, "electrons_in_r²SCAN": {"net_spin_μB": 0, "least_gap_within_one_spin_at_the_k_point_eV": 3.11, "energies_of_other_net_spins_above_it_unrelaxed_eV": {"2 μB": 3.55}}, "top_of_the_host's_phonon_bands_in_r²SCAN": "809 cm⁻¹, from the force constants of a perfect cell of 170 sites. Those lack the long-range field of the longest longitudinal optical waves, which may lie higher, or in a gap. Without that field a gap among the optical bands can also close, and a mode in it then isn't listed.", "local_modes": [{"r²SCAN_wavenumber_cm⁻¹": 863, "degeneracy": 1, "lies": "7% above the host's phonon bands", "motion": "It mainly stretches O#2–O#1.", "shares_of_its_kinetic_energy": {"O#2": 0.54, "O#1": 0.38}, "moves_for_a_longest_of_1": {"O#1": "-0.69 0.44 0.18", "O#2": "0.66 -0.65 -0.38", "Ti#3": "0.00 0.06 -0.04", "Ga#4": "0.01 0.00 0.05"}, "changes_of_bonds_with_those_moves": {"O#1–O#2": 1.82, "O#1–Ti#3": 0.33, "O#1–Ga#4": 0.43}, "isotopes_in_r²SCAN": [{"change": "¹⁸O in place of ¹⁶O at O#1", "wavenumber_cm⁻¹": 845, "shift_cm⁻¹": -17.9}, {"change": "¹⁸O in place of ¹⁶O at O#2", "wavenumber_cm⁻¹": 838, "shift_cm⁻¹": -25.5}], "by_method_cm⁻¹": {"r²SCAN": 863, "HSE06": 990, "PBEsol": 822, "RPBE": 814, "r²SCAN in the larger cell": 864}, "methods'_range_as_%_of_their_mean": 20.2}], "light_atoms_in_r²SCAN": [{"atom": "O#1", "neighbours_Å": {"O#2": 1.491, "Ti#3": 1.984, "Ga#4": 2.103}, "principal_axes": [{"axis": "-0.85 0.47 0.24", "force_constant_eV/Å²": 21.8, "own_wavenumber_cm⁻¹": 608, "quartiles_cm⁻¹": [280, 460, 860]}, {"axis": "-0.12 -0.62 0.77", "force_constant_eV/Å²": 10.5, "own_wavenumber_cm⁻¹": 423, "quartiles_cm⁻¹": [280, 370, 530]}, {"axis": "0.52 0.63 0.59", "force_constant_eV/Å²": 5.44, "own_wavenumber_cm⁻¹": 304, "quartiles_cm⁻¹": [250, 270, 320]}]}], "bonds_by_method_Å": {"O#1–O#2": {"r²SCAN": 1.491, "HSE06": 1.446, "PBEsol": 1.495, "RPBE": 1.507, "r²SCAN in the larger cell": 1.492}}, "host_crystal": {"primitive_cell_Å": ["0.0000 3.0398 0.0000", "-1.3888 0.0000 5.6410", "6.1283 -1.5199 0.0022"], "supercell_matrices": {"80 sites": [[-1, 1, -1], [2, 0, -1], [-3, -1, -1]]}}, "run_times": ["r²SCAN relaxation, force constants and local modes, in VASP, in the small cell (81 atoms): 2,533 s on 16 vCPUs (AMD EPYC).", "HSE06 relaxation and displacements, in VASP, in the small cell (81 atoms): 3,203 s on 32 vCPUs (AMD EPYC).", "PBEsol relaxation and displacements, in VASP, in the small cell (81 atoms): 333 s on 16 vCPUs (Intel Xeon).", "RPBE relaxation and displacements, in VASP, in the small cell (81 atoms): 564 s on 16 vCPUs (AMD EPYC).", "r²SCAN relaxation and displacements, in VASP, in the main cell (171 atoms): 2,060 s on 32 vCPUs (Intel Xeon).", "r²SCAN single point at another spin, in VASP, in the small cell (81 atoms): 337 s on 16 vCPUs (AMD EPYC)."]}